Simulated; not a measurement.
{"formula": "Ce2S5", "space_group": "P4_2/nmc", "property": "magnetic ordering temperature, exchange couplings and magnons", "method": {"name": "r²SCAN linear response, with a classical Monte Carlo", "program": "The DFT code and UppASD 6.0.2"}, "notes": ["The spins are turned slightly, with all the electrons free to relax, and the energy is mapped on E = −Σ J e·e over pairs of unit vectors, so a positive J favours parallel spins.", "The response is on a k-mesh of 432 points, with 152 empty bands and a smearing of 0.1 eV.", "The Curie–Weiss temperature is much rougher than an ordering temperature, and can have the wrong sign where couplings compete.", "The remaining notes are on the crystal's structure and ground state.", "r²SCAN leaves the 4f electron of trivalent Ce at the Fermi level, which can make an insulator a metal. A partly filled 4f shell has several states in r²SCAN, and a calculation can end in one that is up to 0.1 eV per atom above the lowest."], "caution": "Some of these results are doubtful; see the notes after them.", "structure": {"origin_choice": 2, "cell": {"a": 5.238, "c": 10.506}, "sites": [["Ce", "4d", 0.25, 0.25, 0.1504], ["S", "2a", 0.75, 0.25, 0.75], ["S", "8g", 0.25, 0.5224, 0.897]], "relaxed_in": "r²SCAN", "starting_structure": "a guess, made by putting other elements into another crystal's structure, and relaxing or resizing it with learned potentials"}, "values": {"neel_temperature_K": null}, "ground_state": {"method": "r²SCAN", "program": "dft", "energy_above_hull_meV_per_atom": 43, "magnetic_order": "antiferromagnetic", "kind_of_order_is_decided_in_this_method": false}, "notes_on_the_results": {"notes": ["Because of the f moments of Ce, none of the figures below is given as a value.", "In this calculation it is a metal. Its spins are Ce 0.39 μB, with what they induce around them. Spin–orbit coupling is left out, and the functional describes the f moments of Ce badly, so what follows may be far from the truth.", "The chief couplings in meV, each with the first atom's number of such neighbours and how their spins lie: Ce–Ce +0.16 (4 at 4.25 Å, parallel), −0.08 (4 at 4.87 Å, opposed), −1.06 (2 at 5.24 Å, opposed), −0.72 (2 at 5.24 Å, parallel), +0.29 (2 at 5.24 Å, parallel), −0.60 (4 at 7.41 Å, opposed), −0.02 (8 at 7.41 Å, half opposed), +0.66 (2 at 10.48 Å, parallel), +0.13 (2 at 10.48 Å, parallel), +0.36 (4 at 11.72 Å, opposed), +0.01 (12 at 11.72 Å, 33% opposed).", "All of one atom's couplings add up to: Ce +4.76 meV. In such a sum each counts as positive where it favours this order. The model fades them out between 7 and 14 Å, and each sum is of the faded ones, though the chief couplings are given whole. In the model, parallel spins lie 4.4 meV per spin above this order, with the structure held.", "In the model this order is stable against every small turn, so no spiral, canting or other order lies lower.", "In a classical Monte Carlo (UppASD) it orders at 13 K, against 18 K in mean field. Moments this small change their size as they turn, which the model leaves out, so the temperatures may be wrong by a factor of two or more. Couplings that oppose this order cancel 31% of those that favour it. The Monte Carlo's figure is sensitive to errors in that share. The Curie–Weiss temperature is −16 K.", "Magnons, by UppASD's linear spin-wave theory without anisotropy: their band is 31 meV wide, and long waves travel at 18 km/s in the fastest direction and 11 in the slowest. The higher magnons would be broadened by the electrons' spin flips. The model holds these small moments at a fixed size, so its magnons may be far off.", "The remaining notes are on the crystal's structure and ground state.", "The magnetic order is undecided, since the lowest states are too close to rank with confidence. Only some starts reach its moments, and DFT often gives such a metal moments that the real one lacks, so this one's may not be real."]}, "run_times": {"this_property": ["r²SCAN single point (14 atoms, 75 k-points, spin-polarised, light settings): 19 s on 4 vCPUs (Intel Xeon).", "r²SCAN single point with exchange couplings (14 atoms, 432 k-points, spin-polarised): 54 min on 16 vCPUs (Intel Xeon).", "UppASD, classical Heisenberg Monte Carlo temperature scan with the model's ground state and spin waves (4 spins and 328 couplings per cell, supercells of some thousands of spins): 21 s on 16 vCPUs (AMD EPYC).", "Together these used 15 vCPU-hours."]}}